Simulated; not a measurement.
{"film": "amorphous In–Ga–Zn oxide (In:Ga:Zn = 4:1:1)", "defect": "one added F", "series": "Added F atoms in amorphous In–Ga–Zn oxide (In:Ga:Zn = 4:1:1), from site to site", "method": "Plane-wave PAW DFT in our DFT code, at the one k-point (¼, ¼, ¼) and at the film's own fixed lattice. r²SCAN found the structures, with the middle of a smooth cutoff at 330 eV in the searches and then at 540 eV. HSE06, DD-PBE0 and HISS are single points at those structures, at 510 eV. DD-PBE0 has 1/ε∞ = 0.257 of exact exchange, by the film's calculated ε∞, and HISS is a double range-separated hybrid. An even number of electrons was relaxed without spin, and then tested for a lower magnetic state in r²SCAN, but not in the hybrids. \"HSE06, relaxed\" is no single point, but has each structure converged again in HSE06. At each charge DFT relaxed starting structures about the site. Where a first round of those gave a form of the wanted sort, with an even number of electrons, a learned potential proposed more. The lowest form of that sort was taken, which needn't be the lowest in the cell. Where hops were searched, it then settled, step by step, into any lower minimum that it reaches with its charge kept, either over less than 0.2 eV or, if that minimum is no hop away, by a way no higher than its lowest hop. The film wasn't annealed about it. Only the ion F⁻ was searched, between the film's atoms or in the place of an O that it pushes out. The first starts lay within about 3.5 Å of the chosen O, and were followed wherever they relaxed to. A hop moves the defect by over 1.5 Å, or changes which anions are bonded to each other. It keeps its charge all the way, and in r²SCAN has a barrier back of at least 0.15 eV. Ways on which the charge leaves for a band weren't aimed at, and don't count. A move of under 2.5 Å counts only if the ion both loses a metal and gains one. Changing places with an O was hardly searched. A hop may only cross the void that it's in, and leaving that can take several times as much, so the lowest doesn't show how mobile it is. A hop's barrier is r²SCAN's highest saddle over the start, with no zero-point energy or correction for images. Where it has several, those within 0.1 eV of that one were tested too, and some lower ones, as where its prefactor is large. Its rate adds the waiting time over any of them that lengthens the wait by a quarter or more in some method. An untested one may still be the slowest. A rate is along that one way, and counts no time in any minimum but the start. A hop's end may fall further. A single hop may be undone, so these aren't the activation energies of diffusion. Climbing-image nudged elastic bands (NEBs) ran towards the likeliest neighbouring minima. A saddle was sought at each hump, and any that converged was relaxed down both sides, until saddles, or NEBs with no hump, joined the two ends, or a few rounds had run. The lowest hops found are given, with each sort of end in turn. Rates are from harmonic transition-state theory with quantum modes and no thermal expansion, times Skodje and Truhlar's tunnelling factor for a parabolic barrier. A prefactor is one saddle's rate divided by exp(−barrier/kT), so it includes the zero-point energy, which the barrier leaves out. Every method's rate has r²SCAN's prefactor, in which any other mode within 15 cm⁻¹ of zero counts as 15. The modes are the whole cell's, at the lower cutoff. Structures and charges are r²SCAN's. A way that was still unjoined after a few rounds of NEBs was dropped, unless those put it under every joined hop, in which case more were run. In, Ga and Zn count as bonded to O, F or N within 2.65, 2.35 and 2.5 Å, and to Cl within 0.35 more. Two anions are bonded within 2.1 Å, or 2.3 with Cl. A metal's count of O leaves out an added O₂. Its bond to O is broken or made if it passes that length by 0.15 Å on both sides.", "film's_making": "The film is modelled by 7 cubic, periodic and stoichiometric cells of 174 atoms, with no surface and no hydrogen of their own. A learned potential cooled each from a melt, at 10 K/ps from 1,900 to 700 K, at no pressure. 1 more of this film's cells was dropped for beginning to crystallise. r²SCAN relaxed the cells to zero pressure, though a cube keeps a shear stress of about 1 GPa, and aged them: it put a vacancy (neutral, and +2) or a proton at each O, or a hydride beside each metal atom, relaxed, undid that and relaxed again, and kept any form that was over 0.04 eV lower with no O–O or metal–metal bond. A wider search can still find lower ones. A sputtered or ALD film isn't made so, and its structure may differ.", "known_errors": "At 14 sites of seven such defects in two compositions, r²SCAN's search was repeated with about twice the starts and paths. Two, of F and Cl in an O's place, found lower starts and hadn't ended. Of the others' 14 lowest barriers, eight stayed within 0.05 eV, and six fell, by 3 to 23%, so a lower hop is often missed. Converged again in cells four times as large, in r²SCAN at the lower cutoff, 13 barriers moved by 0.06 eV (root mean square; 4% of their mean), and one of them by about 20%. Another, which moves 26 atoms, didn't converge there. At the same structures, 94 r²SCAN barriers, none of them O₂'s, differed in VASP by 0.05 eV (root mean square; 4% of their mean), and the oxide ion's by 9%. Against the RPA at the same structures, 131 barriers of F, Cl, N₂ and the oxide ion differed by 8% in r²SCAN, 4% in HSE06, 5% in DD-PBE0 and 14% in HISS (root mean squares, over their mean of 1.3 eV). These defects' prefactors weren't tested, and nor was the harmonic approximation.", "lab_check": "We know of no measured barrier or rate that is surely this defect's, so these values are unchecked.", "cell": {"atoms": "In48 Ga12 Zn12 O102", "side_Å": 13.17, "film's_density_g/cm³": 6.37}, "site": "cell 6, site 170, an O that was chosen at random, apart from its cell's others", "charges": [{"charge": "−1", "start": {"it_is": "a fluoride ion", "its_anions": [{"atom": "F", "its_metals_(and_how_many_O_each_has)": "Zn at 2.02 Å (3 O), Zn at 2.14 Å (4 O), In at 2.26 Å (6 O)", "Bader_charge_e": -0.8}]}, "search": "21 relaxations at neighbouring places, 32 NEBs and 28 saddles, some of which may be the same", "hops": [{"hop": "F moves to another place", "its_move_Å": 3.25, "its_metals": {"kept": "Zn", "lost": "InZn", "gained": "InZn"}, "saddles_on_the_way": 3, "film's_change": {"furthest_move": "F by 3.25 Å", "move_over_0.5_Å": "1 F, 1 Ga, 1 Zn, 4 O and 2 In", "bonds_broken": "5 In–O, 2 Ga–O and 1 Zn–O", "bonds_made": "5 In–O, 1 Ga–O and 2 Zn–O"}, "saddle": {"its_unstable_mode_moves_most": "F", "its_anions": [{"atom": "F", "its_metals_(and_how_many_O_each_has)": "Zn at 1.89 Å (3 O), Ga at 2.28 Å (4 O)", "Bader_charge_e": -0.8}], "atoms_within_3.5_Å_of_the_moving_F_xyz": "F 0.00 0.00 0.00; Zn -1.34 0.46 1.25; Ga 1.75 1.43 -0.31; O 1.95 0.01 -1.43; O 2.15 0.42 1.27; O -2.68 -0.28 -0.14; In 2.28 -1.54 -0.14; O -0.41 1.73 2.32; O -1.63 0.85 -2.38; Ga -2.22 -0.83 -1.88; O -0.90 -2.00 -2.34; O 0.99 3.10 -0.23", "imaginary_wavenumber_cm⁻¹": 144}, "end": {"it_is": "a fluoride ion", "its_anions": [{"atom": "F", "its_metals_(and_how_many_O_each_has)": "Zn at 2.06 Å (3 O), In at 2.18 Å (4 O), Zn at 2.41 Å (4 O)", "Bader_charge_e": -0.8}]}, "end_over_the_start_eV": {"r²SCAN": 0.79, "HSE06": 0.79, "DD-PBE0": 0.78, "HISS": 0.72}, "barrier_eV": {"r²SCAN": 1.42, "HSE06": 1.36, "DD-PBE0": 1.36, "HISS": 1.28, "HSE06, relaxed": 1.35}, "barrier's_range_across_methods": {"eV": 0.13, "percent_of_their_mean": 10}, "zero-point_change_eV": 0.02, "rates": {"100 °C": {"prefactor_THz": 20.0, "log10_of_the_rate_per_second": {"r²SCAN": -5.8, "HSE06": -5.1, "DD-PBE0": -5.0, "HISS": -4.0, "HSE06, relaxed": -4.9}, "range_in_decades": 1.8}, "250 °C": {"prefactor_THz": 24.0, "log10_of_the_rate_per_second": {"r²SCAN": -0.2, "HSE06": 0.3, "DD-PBE0": 0.3, "HISS": 1.0, "HSE06, relaxed": 0.4}, "range_in_decades": 1.3}, "400 °C": {"prefactor_THz": 26.0, "log10_of_the_rate_per_second": {"r²SCAN": 2.8, "HSE06": 3.2, "DD-PBE0": 3.3, "HISS": 3.8, "HSE06, relaxed": 3.3}, "range_in_decades": 1.0}}, "notes": ["At the end, relaxing in HSE06 led to another structure, with a move of 0.8 Å, so that has no value."]}, {"hop": "F moves to another place", "its_move_Å": 3.31, "its_metals": {"kept": "none", "lost": "InZn2", "gained": "In2"}, "saddles_on_the_way": 1, "film's_change": {"furthest_move": "F by 3.31 Å", "move_over_0.5_Å": "1 F and 1 O", "bonds_broken": "3 In–O", "bonds_made": "1 In–O"}, "saddle": {"its_unstable_mode_moves_most": "F", "its_anions": [{"atom": "F", "its_metals_(and_how_many_O_each_has)": "In at 2.21 Å (5 O), In at 2.28 Å (4 O)", "Bader_charge_e": -0.82}], "atoms_within_3.5_Å_of_the_moving_F_xyz": "F 0.00 0.00 0.00; In 0.10 2.13 0.58; In 0.65 0.07 -2.19; O 0.83 1.98 -1.41; O -1.16 1.11 2.06; O -0.09 -1.77 -1.94; O -1.71 -1.69 1.18; Zn -1.47 -2.27 -0.74; Ga -2.45 0.00 1.42; In 0.11 -1.91 2.30; O 2.02 -1.87 1.40; O 2.09 1.87 1.50; O 2.73 -0.14 -1.69; O -1.64 2.77 -0.49", "imaginary_wavenumber_cm⁻¹": 81}, "end": {"it_is": "a fluoride ion", "its_anions": [{"atom": "F", "its_metals_(and_how_many_O_each_has)": "In at 2.22 Å (5 O), In at 2.24 Å (5 O)", "Bader_charge_e": -0.81}]}, "end_over_the_start_eV": {"r²SCAN": 1.65, "HSE06": 1.66, "DD-PBE0": 1.66, "HISS": 1.64}, "barrier_eV": {"r²SCAN": 1.81, "HSE06": 1.85, "DD-PBE0": 1.86, "HISS": 1.92}, "barrier's_range_across_methods": {"eV": 0.11, "percent_of_their_mean": 6}, "zero-point_change_eV": 0.0, "rates": {"100 °C": {"prefactor_THz": 20.0, "log10_of_the_rate_per_second": {"r²SCAN": -11.1, "HSE06": -11.7, "DD-PBE0": -11.8, "HISS": -12.6}, "range_in_decades": 1.5}, "250 °C": {"prefactor_THz": 21.0, "log10_of_the_rate_per_second": {"r²SCAN": -4.1, "HSE06": -4.5, "DD-PBE0": -4.6, "HISS": -5.2}, "range_in_decades": 1.1}, "400 °C": {"prefactor_THz": 22.0, "log10_of_the_rate_per_second": {"r²SCAN": -0.2, "HSE06": -0.5, "DD-PBE0": -0.6, "HISS": -1.0}, "range_in_decades": 0.8}}, "notes": ["At the saddle, relaxing in HSE06 led to another structure, with a move of 0.6 Å, so that has no value.", "At the end, relaxing in HSE06 led to another structure, with a move of 0.6 Å, so that has no value."]}], "barriers_of_the_other_hops_that_were_found,_in_r²SCAN_at_the_lower_cutoff_eV": [2.14]}], "note_on_the_runs": "A run of rough relaxations has up to four, with the time of all and the steps of the longest.", "run_times": ["rough r²SCAN relaxations of a search, in our DFT code, 6 runs (175 atoms): 314 to 1,158 s each on 4 vCPUs (AMD EPYC, Intel Xeon).", "rough r²SCAN bands, with their saddles and descents, in our DFT code, 32 runs (175 atoms): 463 to 4,627 s each on 4 vCPUs (AMD EPYC, Intel Xeon).", "r²SCAN saddle search and single point, in our DFT code, 2 runs (175 atoms): 259 to 527 s each on 8 vCPUs (AMD EPYC, Intel Xeon).", "single points in HSE06, DD-PBE0, HISS, with the search for lower states, in our DFT code, 4 runs (175 atoms): 885 to 1,605 s each on 16 vCPUs (AMD EPYC, Intel Xeon).", "HSE06 saddle search and single point, in our DFT code, 2 runs (175 atoms): 746 to 2,635 s each on 16 vCPUs (AMD EPYC).", "r²SCAN relaxation and single point, in our DFT code, 2 runs (175 atoms): 207 to 395 s each on 8 vCPUs (AMD EPYC, Intel Xeon).", "HSE06 relaxation and single point, in our DFT code, 2 runs (175 atoms): 482 to 598 s each on 16 vCPUs (AMD EPYC).", "the whole cell's rough r²SCAN force constants, by finite differences, in our DFT code, 3 runs (175 atoms): 16,261 to 28,323 s each on 4 vCPUs (AMD EPYC, Intel Xeon)."]}